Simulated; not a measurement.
{"formula": "RaInP", "space_group": "Pnma", "property": "plasma frequency and Fermi velocity", "method": {"name": "r²SCAN+rVV10", "program": "The DFT code and BoltzTraP2 26.3.1", "known_error": "In our tests on 28 metals, its plasma frequencies missed the measured ones by 13% in the median and were mostly too high, most of all in the magnets Fe and FeSn, at 1.7 and 2.6 times the measured."}, "notes": ["BoltzTraP2 interpolated the bands from 12740 irreducible k-points. The sums over the Fermi surface are at 300 K, without spin–orbit coupling. The plasma frequency is Drude's, unscreened. All electrons are taken to have one mean free path λ, which isn't calculated. Correlations that make electrons heavier are left out.", "The remaining notes are on the crystal's structure and ground state.", "Nearly all the compounds of Ra from which the hull is built are copies of like elements' compounds, so a missing competing phase is likelier than usual."], "caution": "Some of these results are doubtful; see the notes after them.", "values": {"plasma_frequency_eV": 0.78, "rms_fermi_velocity_1e5_m_per_s": 4.87, "resistivity_times_mean_free_path_1e-16_ohm_m2": 416, "lowest_plasma_frequency_eV": 0.48, "highest_plasma_frequency_eV": 1.14, "resistivity_times_mean_free_path_along_best_axis_1e-16_ohm_m2": 214, "resistivity_times_mean_free_path_along_worst_axis_1e-16_ohm_m2": 947}, "structure": {"cell": {"a": 7.787, "b": 5.135, "c": 9.525}, "sites": [["Ra", "4c", 0.1267, 0.25, 0.1584], ["In", "4c", 0.4932, 0.25, 0.921], ["P", "4c", 0.1643, 0.25, 0.8166]], "relaxed_in": "r²SCAN+rVV10", "starting_structure": "a guess, made by putting other elements into another crystal's structure, with its cell estimated from like compounds, by learned potentials and a fit to DFT's volumes"}, "ground_state": {"method": "r²SCAN+rVV10", "program": "dft", "energy_above_hull_meV_per_atom": 0, "magnetic_order": "none"}, "notes_on_the_results": {"notes": ["The plasma frequency is 1.14 eV along b, 0.56 along c and 0.48 along a, with a root mean square of 0.78. On their own k-mesh, these sums have 0.032 states per eV and atom at the Fermi level.", "The resistivity times λ is 214 × 10⁻¹⁶ Ω m² along b, 673 along c and 947 along a, with a harmonic mean of 416.", "In this method it has few carriers, whose number rests on a slight overlap of the bands, so these figures are only rough.", "The remaining notes are on the crystal's structure and ground state.", "The ground state's bands, in r²SCAN+rVV10, touch or overlap only slightly, and that functional can close a real gap."]}, "run_times": {"this_property": ["r²SCAN+rVV10 single point with band energies, 20 runs (12 atoms, 120 k-points): from 27 s (bands at 45 k-points) to 7.3 min (bands at 2,123 k-points) on 16 vCPUs, summing to 57 min.", "BoltzTraP2, band interpolation and Boltzmann transport, 5 runs (12 atoms, 5 bands): from 2 s (45 irreducible k-points) to 14 s (1,692 irreducible k-points) on 4 vCPUs (AMD EPYC), summing to 24 s.", "BoltzTraP2, band interpolation and Boltzmann transport, 2 runs (12 atoms, 5 bands): 62 s (4,630 irreducible k-points) and 14 min (12,740 irreducible k-points) on 32 vCPUs.", "Together these used 23 vCPU-hours."]}}